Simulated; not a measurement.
{"formula": "Th2AuSi3", "space_group": "P-6m2", "property": "plasma frequency and Fermi velocity", "method": {"name": "r²SCAN", "program": "The DFT code and BoltzTraP2 26.3.1", "known_error": "In our tests on 28 metals, its plasma frequencies missed the measured ones by 13% in the median and were mostly too high, most of all in the magnets Fe and FeSn, at 1.7 and 2.6 times the measured."}, "notes": ["BoltzTraP2 interpolated the bands from 312 irreducible k-points. The sums over the Fermi surface are at 300 K, without spin–orbit coupling. The plasma frequency is Drude's, unscreened. All electrons are taken to have one mean free path λ, which isn't calculated. Correlations that make electrons heavier are left out."], "structure": {"cell": {"a": 4.233, "c": 8.232}, "sites": [["Th", "2g", 0, 0, 0.2622], ["Au", "1c", "1/3", "2/3", 0], ["Si", "1d", "1/3", "2/3", 0.5], ["Si", "1e", "2/3", "1/3", 0], ["Si", "1f", "2/3", "1/3", 0.5]], "relaxed_in": "r²SCAN", "starting_structure": "a guess, made by putting other elements into another crystal's structure, and relaxing or resizing it with learned potentials"}, "values": {"plasma_frequency_eV": 4.11, "rms_fermi_velocity_1e5_m_per_s": 6.14, "resistivity_times_mean_free_path_1e-16_ohm_m2": 19.2, "lowest_plasma_frequency_eV": 2.36, "highest_plasma_frequency_eV": 4.75, "resistivity_times_mean_free_path_along_best_axis_1e-16_ohm_m2": 15.0, "resistivity_times_mean_free_path_along_worst_axis_1e-16_ohm_m2": 44.4}, "ground_state": {"method": "r²SCAN", "program": "dft", "energy_above_hull_meV_per_atom": 0, "magnetic_order": "none"}, "notes_on_the_results": {"notes": ["The plasma frequency is 4.75 eV in the ab plane and 2.36 along c, with a root mean square of 4.11. On their own k-mesh, these sums have 0.36 states per eV and atom at the Fermi level.", "The resistivity times λ is 15.0 × 10⁻¹⁶ Ω m² in the ab plane and 44.4 along c, with a harmonic mean of 19.2."]}, "run_times": {"this_property": ["r²SCAN single point with band energies, 2 runs (6 atoms, 405 k-points): 9 s (bands at 64 k-points) and 9 s (bands at 150 k-points) on 4 vCPUs (AMD EPYC).", "r²SCAN single point with band energies, 3 runs (6 atoms, 405 k-points): from 10 s (bands at 312 k-points) to 13 s (bands at 320 k-points) on 16 vCPUs (Intel Xeon), summing to 34 s.", "BoltzTraP2, band interpolation and Boltzmann transport, 3 runs (6 atoms, 4 bands): from 7 s (312 irreducible k-points) to 9 s (64 irreducible k-points) on 4 vCPUs (AMD EPYC), summing to 24 s.", "Together these used 12 vCPU-minutes."]}}